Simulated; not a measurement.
{"material": "Cmcm Hf₃AlN(010) on P4bm Ba₂TiSi₂O₈(100)", "family": "metals on semiconductors and insulators", "design": {"substrate": "Ba2TiSi2O8", "film": "Hf3AlN", "fit": 1}, "method": "One abrupt interface between two stoichiometric slabs in vacuum, at 0 K, with the film strained to the substrate. Indices are on the axes of each space group's standard setting. Each crystal was relaxed beforehand in r²SCAN+rVV10 in VASP. The learned potential PET-MAD ranked its faces and endings, and with D3 chose the arrangement, and but for magnetic metals and some other magnets set the film's thinning and inner displacements and each slab's far face, which DFT holds as they are. r²SCAN+rVV10 in our DFT code (PAW, 480 eV, dipole correction) relaxed up to 6 Å on each side of the interface, and the same atoms of each slab alone, for up to three pairs of endings. The values are those of the pair with the highest work of separation less the cost of its two cuts, which is the potential's less what the bare slabs gain in DFT. Band edges are those of the unstrained bulk crystals in HSE06, plus any spin–orbit shift from r²SCAN in VASP, lined up by the atoms' potentials in each slab's middle, and followed to the interface along any field there.", "check_against_measurements": {"summary": "The barriers were compared with published measurements on 249 pairs, whatever face was measured and with a pair's two barriers related by its measured gap, and were 0.45 eV off for electrons and 0.53 for holes (root mean square), with the largest misses on wide gaps. Their differences between two substrates under one metal beat predicting none, though for electrons only narrowly without the gaps of over 5 eV, but those between two metals on one substrate didn't: they were 0.44 eV off against 0.38, though 70% of those measured at 0.2 eV or more had the right sign. The works were compared with those of 62 pairs, mostly from liquid drops on ceramics or glass and then raised by 28% (the median by which the solid metals' calculated surface energies exceed their liquids' measured surface tensions), and were 0.76 J/m² too high on average, most of all on nitrides, SiC and diamond, and their differences were worse than predicting none (1.04 against 0.54 J/m²). The dipole is unchecked. Where two metals' barriers were calculated to differ by 0.65 eV or more, the measured difference was typically a third of that, so a ranking of metals is the calculation's, and may not hold in real contacts. The 25 electron barriers that were calculated at 0.6 eV or less, with 1.5 eV or more for holes, were 0.5 eV too low on average. About a fifth of the library was added after this comparison: most of its magnets, ordered alloys and semimetals, every crystal of over 24 atoms, and those with Pr, Nd or a noble gas. Eleven electron barriers with those metals, seven of them Cr's, were then 0.77 eV off, or 0.43 without Cr on BN, which was 2.2 eV too low. Three more were stopped unfinished.", "properties": {"electron barrier": {"bar": "missed, with an error in a change of substrate of 0.63 eV, against a bar of 0.40 and 1.31 for predicting no change", "least_change_taken_as_resolved": "0.65 eV"}, "hole barrier": {"bar": "missed, with an error in a change of substrate of 0.80 eV, against a bar of 0.40 and 1.71 for predicting no change", "least_change_taken_as_resolved": "0.8 eV"}}, "failed": {"a barrier's change between two metals on one substrate": "an error of 0.44 eV, against a bar of 0.40 and 0.38 for predicting no change", "work of separation": "an error in a change of 1.04 J/m², against a bar of 0.45 and 0.54 for predicting no change"}}, "known_limit": "Against measurements of liquid metals on crystals with a gap, this method's works of separation did worse than predicting no change. They are those of ideal, clean faces, and can be many times the measured ones, above all on diamond, SiC and nitrides.", "warnings": ["Only those faces of Ba₂TiSi₂O₈ that have small cells were tried, so it may have one of lower energy.", "Nothing tests how far the two crystals would react in time, or whether this interface could be grown. Other faces, endings or oxygen contents can give very different values."], "substrate": {"formula": "Ba2TiSi2O8", "space_group": "P4bm", "lattice_lengths_A": [8.534, 8.534, 5.156], "face": "(100)", "cells_in_the_ending": 1, "outer_planes_before_relaxing": "O, Ba at 1.0 Å, SiO at 1.4 Å, O at 1.8 Å", "on_the_relaxed_bare_face": "each element's outermost atom lies at a depth of 0.0 Å for O, 0.8 Å for Ba, 1.2 Å for Si and 2.6 Å for Ti", "hse06_gap_eV": 5.86, "r2scan_rvv10_gap_without_spin_orbit_coupling_eV": 4.41, "spin_orbit_coupling_included": true, "bare_ionisation_energy_eV": 7.6, "bare_electron_affinity_eV": 1.73}, "film": {"formula": "Hf3AlN", "space_group": "Cmcm", "lattice_lengths_A": [3.295, 11.325, 8.834], "face": "(010)", "cells_in_the_ending": 1, "outer_planes_before_relaxing": "Hf₂, Hf at 1.0 Å, N₂ at 1.5 Å, Hf at 1.9 Å", "on_the_relaxed_bare_face": "each element's outermost atom lies at a depth of 0.0 Å for Hf, 1.3 Å for N and 4.1 Å for Al", "note": "The lattice lengths are the unstrained crystal's, and the bare levels the strained film's.", "bare_work_function_eV": 4.26}, "fit": "3 cells of Hf₃AlN(010) on 2 of Ba₂TiSi₂O₈(100), with [001] along [010], in 88.0 Å² and 220 atoms; the film is strained by +4.3% and −3.4% in the plane and −0.5% along its normal", "values": {"electron_barrier_eV": 0.87, "hole_barrier_eV": 4.99, "work_of_separation_J_per_m2": 1.78, "shortest_distance_across_A": 2.01, "interface_dipole_eV": 1.66}, "standard_errors": {}, "definitions": {"electron_barrier_eV": "The substrate's conduction edge less the Fermi level.", "hole_barrier_eV": "The Fermi level less the substrate's valence edge.", "work_of_separation_J_per_m2": "The energy to part the interface into two relaxed slabs, with the film still strained.", "shortest_distance_across_A": "The shortest distance between an atom of the substrate and one of the film.", "interface_dipole_eV": "How far joining raises the film's levels against the substrate's, from where a common vacuum level puts them."}, "search": ["the learned potential PET-MAD, with D3's dispersion, relaxed 30 placings of 3 pairs of endings, and has a work of separation of 1.69 J/m² for this one", "Ba₂TiSi₂O₈ ends, before relaxing and in one cell of its face, in O, Ba at 1.0 Å, SiO at 1.4 Å, O at 1.8 Å", "Hf₃AlN ends, before relaxing and in one cell of its face, in Hf₂, Hf at 1.0 Å, N₂ at 1.5 Å, Hf at 1.9 Å"], "other_endings": ["in the same DFT with Hf₃AlN ending in Al, Hf₂ at 1.4 Å, Hf at 2.4 Å, N₂ at 2.9 Å (the cut goes through a plane of Al₂, and leaves it partly filled, with Al), which ranks 0.11 J/m² behind: electron barrier 0.58 eV, hole barrier 5.28 eV, dipole +2.39 eV and work of separation 1.58 J/m², with a bare work function of 4.71 eV for Hf₃AlN and Al–O nearest across (its joined cell's furthest atom, of Al, moved 1.56 Å; less sure, for charge in r²SCAN's own bands, a rearranged joined cell and the start of a reaction or of mixing)", "in the same DFT with Hf₃AlN ending in Al₂, Hf₂ at 1.4 Å, Hf at 2.4 Å, N₂ at 2.9 Å, which ranks 0.35 J/m² behind: electron barrier 1.34 eV, hole barrier 4.52 eV, dipole +0.92 eV and work of separation 1.43 J/m², with a bare work function of 3.99 eV for Hf₃AlN and Al–O nearest across (its joined cell's furthest atom, of O, moved 1.18 Å)"], "bonding": "shortest distance across 2.01 Å (Hf–O, the film's atom first); contacts within 1.17 times their covalent radii and 0.7 Å of both atoms' shortest: Hf–O 5.7 per nm² at 2.01–2.22 Å, Hf–Si 1.1 per nm² at 2.79 Å, Hf–Ba 6.8 per nm² at 3.60–4.28 Å", "structure": {"cell_A": [[0.0, 8.534, 0.0], [-10.313, 0.0, 0.0], [0.0, 0.0, 53.76]], "symbols": "O Ba Si O O Ti O O O O Si Ba O O Ba Si O O Ti O O O O Si Ba O O Ba Si O O Ti O O O O Si Ba O O Ba Si O O Ti O O O O Si Ba O O Ba Si O O Ti O O O O Si Ba O O Ba Si O O Ti O O O O Si Ba O O Ba Si O O Ti O O O O Si Ba O O Ba Si O O Ti O O O O Si Ba O O Ba Si O O Ti O O O O Si Ba O O Ba Si O O Ti O O O O Si Ba O Al Al Hf Hf Hf N N Hf Hf Hf Al Al Hf Hf Hf N N Hf Hf Hf Al Al Hf Hf Hf N N Hf Hf Hf Al Al Hf Hf Hf N N Hf Hf Hf Al Al Hf Hf Hf N N Hf Hf Hf Al Al Hf Hf Hf N N Hf Hf Hf Al Al Hf Hf Hf N N Hf Hf Hf Al Al Hf Hf Hf N N Hf Hf Hf Al Al Hf Hf Hf N N Hf Hf Hf", "substrate_atoms": 130, "positions_from_the_learned_potential_A": [[-2.17, 4.75, 7.39], [-0.14, 3.49, 8.13], [-2.71, 5.61, 8.62], [-4.29, 5.6, 8.81], [-2.14, 7.14, 8.9], [-2.57, 0.08, 9.97], [-4.22, 0.11, 10.25], [-2.07, 4.7, 9.96], [-2.0, 1.97, 9.97], [-4.22, 3.3, 10.73], [-2.62, 3.33, 10.73], [-10.3, 5.88, 11.22], [-1.87, 7.96, 11.59], [-1.98, 3.44, 12.24], [-10.3, 1.59, 12.54], [-2.54, 7.44, 13.0], [-4.11, 7.46, 13.05], [-1.83, 6.03, 13.38], [-2.39, 4.27, 14.04], [-4.09, 4.27, 14.04], [-1.91, 0.0, 14.04], [-1.83, 2.5, 14.7], [-4.1, 1.07, 15.11], [-2.51, 1.09, 15.13], [-0.01, 7.06, 15.52], [-1.83, 4.93, 15.81], [-1.83, 0.66, 16.54], [-0.01, 2.79, 16.83], [-2.51, 5.36, 17.21], [-4.1, 5.34, 17.23], [-1.83, 6.77, 17.65], [-2.39, 0.0, 18.31], [-4.09, 0.0, 18.31], [-1.91, 4.27, 18.31], [-1.83, 1.77, 18.97], [-4.1, 3.19, 19.38], [-2.51, 3.17, 19.4], [-0.01, 5.75, 19.78], [-1.83, 7.88, 20.07], [-1.83, 3.61, 20.81], [-0.01, 1.48, 21.1], [-2.51, 7.44, 21.48], [-4.1, 7.46, 21.5], [-1.83, 6.03, 21.91], [-2.39, 4.27, 22.57], [-4.09, 4.27, 22.57], [-1.91, 0.0, 22.57], [-1.83, 2.5, 23.23], [-4.09, 1.08, 23.64], [-2.51, 1.08, 23.67], [-10.3, 6.95, 23.94], [-1.86, 5.06, 24.34], [-1.89, 0.56, 25.11], [-0.03, 2.62, 25.43], [-2.65, 5.21, 25.74], [-4.23, 5.32, 25.64], [-2.04, 6.49, 26.6], [-2.56, 8.43, 26.85], [-4.24, 8.35, 26.68], [-2.38, 3.73, 26.45], [-2.08, 1.51, 27.76], [-3.91, 3.42, 28.6], [-2.47, 3.07, 27.98], [-10.12, 6.05, 28.09], [-1.29, 3.84, 28.77], [-7.33, 4.75, 7.39], [-5.3, 3.49, 8.13], [-7.86, 5.61, 8.62], [-9.45, 5.6, 8.81], [-7.29, 7.14, 8.9], [-7.72, 0.08, 9.97], [-9.38, 0.11, 10.25], [-7.22, 4.7, 9.96], [-7.16, 1.97, 9.97], [-9.37, 3.3, 10.73], [-7.78, 3.33, 10.73], [-5.14, 5.88, 11.22], [-7.03, 7.96, 11.59], [-7.14, 3.44, 12.24], [-5.15, 1.59, 12.54], [-7.69, 7.44, 13.0], [-9.27, 7.46, 13.05], [-6.99, 6.03, 13.38], [-7.55, 4.27, 14.04], [-9.25, 4.27, 14.04], [-7.06, 0.0, 14.04], [-6.99, 2.5, 14.7], [-9.26, 1.07, 15.11], [-7.67, 1.09, 15.13], [-5.17, 7.06, 15.52], [-6.99, 4.93, 15.81], [-6.99, 0.66, 16.54], [-5.17, 2.79, 16.83], [-7.67, 5.36, 17.21], [-9.26, 5.34, 17.23], [-6.99, 6.77, 17.65], [-7.55, 0.0, 18.31], [-9.25, 0.0, 18.31], [-7.06, 4.27, 18.31], [-6.99, 1.77, 18.97], [-9.26, 3.19, 19.38], [-7.67, 3.17, 19.4], [-5.17, 5.75, 19.78], [-6.99, 7.88, 20.07], [-6.99, 3.61, 20.81], [-5.17, 1.48, 21.1], [-7.67, 7.44, 21.48], [-9.26, 7.46, 21.5], [-6.99, 6.03, 21.91], [-7.55, 4.27, 22.57], [-9.25, 4.27, 22.57], [-7.06, 0.0, 22.57], [-6.99, 2.5, 23.23], [-9.26, 1.08, 23.65], [-7.68, 1.09, 23.65], [-5.17, 7.04, 23.93], [-7.0, 5.05, 24.34], [-7.0, 0.61, 25.06], [-5.14, 2.76, 25.25], [-7.7, 5.3, 25.78], [-9.28, 5.13, 25.75], [-7.24, 6.71, 26.47], [-7.78, 0.05, 26.77], [-9.46, 8.51, 26.54], [-6.99, 4.16, 26.75], [-7.2, 1.71, 27.52], [-8.84, 3.58, 28.63], [-7.4, 3.21, 28.03], [-5.07, 6.08, 28.02], [-6.45, 3.73, 29.25], [-6.45, 6.21, 46.37], [-8.17, 1.95, 46.12], [-8.17, 7.87, 44.78], [-8.17, 4.56, 44.78], [-6.45, 1.95, 43.89], [-6.45, 8.33, 43.39], [-6.46, 4.1, 43.38], [-9.89, 6.21, 42.76], [-8.17, 0.22, 41.92], [-8.17, 3.67, 41.92], [-8.17, 6.21, 40.57], [-9.89, 1.95, 40.51], [-6.45, 7.93, 39.16], [-6.45, 4.5, 39.16], [-8.17, 1.95, 38.3], [-8.17, 8.35, 37.72], [-8.17, 4.08, 37.72], [-8.17, 6.21, 37.15], [-9.89, 0.23, 36.29], [-9.89, 3.66, 36.29], [-6.44, 6.2, 34.94], [-8.17, 1.95, 34.91], [-8.16, 7.94, 33.55], [-8.17, 4.48, 33.56], [-6.46, 1.93, 32.7], [-6.46, 8.36, 32.1], [-6.45, 4.04, 32.05], [-9.87, 6.23, 31.65], [-8.17, 0.21, 30.69], [-8.18, 3.63, 30.67], [-9.89, 6.21, 46.37], [-1.29, 1.95, 46.12], [-1.3, 7.87, 44.78], [-1.3, 4.56, 44.78], [-9.89, 1.95, 43.89], [-9.89, 8.33, 43.39], [-9.89, 4.1, 43.38], [-3.01, 6.21, 42.76], [-1.29, 0.22, 41.92], [-1.3, 3.67, 41.92], [-1.29, 6.21, 40.57], [-3.01, 1.95, 40.51], [-9.89, 7.93, 39.16], [-9.89, 4.5, 39.16], [-1.29, 1.95, 38.3], [-1.29, 8.35, 37.72], [-1.3, 4.08, 37.72], [-1.29, 6.21, 37.15], [-3.01, 0.23, 36.29], [-3.01, 3.66, 36.29], [-9.89, 6.22, 34.94], [-1.29, 1.94, 34.9], [-1.3, 7.94, 33.53], [-1.3, 4.49, 33.57], [-9.88, 1.94, 32.68], [-9.9, 8.38, 32.06], [-9.87, 4.06, 32.11], [-3.04, 6.23, 31.58], [-1.33, 0.25, 30.65], [-1.24, 3.67, 30.76], [-3.02, 6.21, 46.37], [-4.73, 1.95, 46.12], [-4.73, 7.87, 44.78], [-4.74, 4.56, 44.78], [-3.01, 1.95, 43.89], [-3.01, 8.33, 43.39], [-3.02, 4.1, 43.38], [-6.45, 6.21, 42.76], [-4.73, 0.22, 41.92], [-4.73, 3.67, 41.92], [-4.73, 6.21, 40.57], [-6.45, 1.95, 40.51], [-3.01, 7.93, 39.16], [-3.01, 4.5, 39.16], [-4.73, 1.95, 38.3], [-4.73, 8.35, 37.72], [-4.73, 4.08, 37.72], [-4.73, 6.21, 37.15], [-6.45, 0.23, 36.29], [-6.45, 3.66, 36.29], [-3.02, 6.2, 34.93], [-4.72, 1.95, 34.89], [-4.73, 7.94, 33.55], [-4.73, 4.46, 33.49], [-3.0, 1.94, 32.67], [-3.01, 8.36, 32.1], [-3.03, 4.04, 31.99], [-6.44, 6.23, 31.61], [-4.73, 0.22, 30.75], [-4.77, 3.45, 30.55]], "relaxed_positions_A": [[-2.17, 4.75, 7.39], [-0.14, 3.49, 8.13], [-2.71, 5.61, 8.62], [-4.29, 5.6, 8.81], [-2.14, 7.14, 8.9], [-2.57, 0.08, 9.97], [-4.22, 0.11, 10.25], [-2.07, 4.7, 9.96], [-2.0, 1.97, 9.97], [-4.22, 3.3, 10.73], [-2.62, 3.33, 10.73], [-10.3, 5.88, 11.22], [-1.87, 7.96, 11.59], [-1.98, 3.44, 12.24], [-10.3, 1.59, 12.54], [-2.54, 7.44, 13.0], [-4.11, 7.46, 13.05], [-1.83, 6.03, 13.38], [-2.39, 4.27, 14.04], [-4.09, 4.27, 14.04], [-1.91, 0.0, 14.04], [-1.83, 2.5, 14.7], [-4.1, 1.07, 15.11], [-2.51, 1.09, 15.13], [-0.01, 7.06, 15.52], [-1.83, 4.93, 15.81], [-1.83, 0.66, 16.54], [-0.01, 2.79, 16.83], [-2.51, 5.36, 17.21], [-4.1, 5.34, 17.23], [-1.83, 6.77, 17.65], [-2.39, 0.0, 18.31], [-4.09, 0.0, 18.31], [-1.91, 4.27, 18.31], [-1.83, 1.77, 18.97], [-4.1, 3.19, 19.38], [-2.51, 3.17, 19.4], [-0.01, 5.75, 19.78], [-1.83, 7.88, 20.07], [-1.83, 3.61, 20.81], [-0.01, 1.48, 21.1], [-2.51, 7.44, 21.48], [-4.1, 7.46, 21.5], [-1.83, 6.03, 21.91], [-2.39, 4.27, 22.57], [-4.09, 4.27, 22.57], [-1.91, 0.0, 22.57], [-1.83, 2.5, 23.23], [-4.1, 1.1, 23.63], [-2.51, 1.08, 23.67], [-10.33, 6.99, 24.03], [-1.89, 5.07, 24.31], [-1.88, 0.54, 25.08], [-0.03, 2.55, 25.57], [-2.66, 5.25, 25.71], [-4.26, 5.31, 25.64], [-2.04, 6.56, 26.48], [-2.63, 8.45, 26.81], [-4.31, 8.36, 26.6], [-2.32, 3.83, 26.49], [-2.2, 1.57, 27.61], [-3.98, 3.47, 28.56], [-2.53, 3.11, 27.97], [-10.23, 6.01, 28.15], [-1.35, 3.78, 28.83], [-7.33, 4.75, 7.39], [-5.3, 3.49, 8.13], [-7.86, 5.61, 8.62], [-9.45, 5.6, 8.81], [-7.29, 7.14, 8.9], [-7.72, 0.08, 9.97], [-9.38, 0.11, 10.25], [-7.22, 4.7, 9.96], [-7.16, 1.97, 9.97], [-9.37, 3.3, 10.73], [-7.78, 3.33, 10.73], [-5.14, 5.88, 11.22], [-7.03, 7.96, 11.59], [-7.14, 3.44, 12.24], [-5.15, 1.59, 12.54], [-7.69, 7.44, 13.0], [-9.27, 7.46, 13.05], [-6.99, 6.03, 13.38], [-7.55, 4.27, 14.04], [-9.25, 4.27, 14.04], [-7.06, 0.0, 14.04], [-6.99, 2.5, 14.7], [-9.26, 1.07, 15.11], [-7.67, 1.09, 15.13], [-5.17, 7.06, 15.52], [-6.99, 4.93, 15.81], [-6.99, 0.66, 16.54], [-5.17, 2.79, 16.83], [-7.67, 5.36, 17.21], [-9.26, 5.34, 17.23], [-6.99, 6.77, 17.65], [-7.55, 0.0, 18.31], [-9.25, 0.0, 18.31], [-7.06, 4.27, 18.31], [-6.99, 1.77, 18.97], [-9.26, 3.19, 19.38], [-7.67, 3.17, 19.4], [-5.17, 5.75, 19.78], [-6.99, 7.88, 20.07], [-6.99, 3.61, 20.81], [-5.17, 1.48, 21.1], [-7.67, 7.44, 21.48], [-9.26, 7.46, 21.5], [-6.99, 6.03, 21.91], [-7.55, 4.27, 22.57], [-9.25, 4.27, 22.57], [-7.06, 0.0, 22.57], [-6.99, 2.5, 23.23], [-9.27, 1.08, 23.65], [-7.68, 1.09, 23.66], [-5.2, 7.08, 24.01], [-7.02, 5.0, 24.34], [-6.98, 0.63, 25.05], [-5.18, 2.74, 25.35], [-7.71, 5.33, 25.76], [-9.3, 5.14, 25.77], [-7.2, 6.78, 26.32], [-7.72, 0.08, 26.79], [-9.41, 8.53, 26.62], [-6.99, 4.28, 26.82], [-7.2, 1.82, 27.42], [-8.87, 3.58, 28.66], [-7.42, 3.28, 28.05], [-5.14, 6.09, 28.03], [-6.47, 3.76, 29.29], [-6.43, 6.14, 46.42], [-8.14, 1.88, 46.17], [-8.14, 7.8, 44.83], [-8.15, 4.49, 44.83], [-6.43, 1.88, 43.94], [-6.43, 8.26, 43.44], [-6.43, 4.03, 43.43], [-9.86, 6.15, 42.81], [-8.14, 0.16, 41.97], [-8.15, 3.6, 41.97], [-8.14, 6.15, 40.62], [-9.86, 1.88, 40.56], [-6.42, 7.86, 39.21], [-6.42, 4.43, 39.21], [-8.14, 1.88, 38.35], [-8.14, 8.28, 37.77], [-8.14, 4.01, 37.77], [-8.14, 6.15, 37.2], [-9.86, 0.16, 36.34], [-9.86, 3.6, 36.34], [-6.4, 6.13, 34.96], [-8.13, 1.88, 34.97], [-8.13, 7.89, 33.59], [-8.13, 4.4, 33.6], [-6.45, 1.86, 32.74], [-6.42, 8.29, 32.11], [-6.42, 3.97, 32.08], [-9.85, 6.17, 31.73], [-8.17, 0.17, 30.76], [-8.15, 3.53, 30.73], [-9.86, 6.14, 46.42], [-1.27, 1.88, 46.17], [-1.27, 7.8, 44.83], [-1.27, 4.49, 44.83], [-9.86, 1.88, 43.94], [-9.86, 8.26, 43.44], [-9.87, 4.03, 43.43], [-2.99, 6.15, 42.81], [-1.27, 0.16, 41.97], [-1.27, 3.6, 41.97], [-1.27, 6.15, 40.62], [-2.99, 1.88, 40.56], [-9.86, 7.86, 39.21], [-9.86, 4.43, 39.21], [-1.27, 1.88, 38.35], [-1.27, 8.28, 37.77], [-1.27, 4.01, 37.77], [-1.27, 6.15, 37.2], [-2.99, 0.16, 36.34], [-2.99, 3.6, 36.34], [-9.86, 6.14, 34.97], [-1.29, 1.88, 34.95], [-1.29, 7.88, 33.59], [-1.28, 4.42, 33.61], [-9.84, 1.87, 32.79], [-9.88, 8.32, 32.16], [-9.85, 3.99, 32.15], [-2.98, 6.16, 31.59], [-1.24, 0.21, 30.77], [-1.2, 3.51, 30.82], [-2.99, 6.14, 46.42], [-4.71, 1.88, 46.17], [-4.71, 7.8, 44.83], [-4.71, 4.49, 44.83], [-2.99, 1.88, 43.94], [-2.99, 8.26, 43.44], [-2.99, 4.03, 43.43], [-6.42, 6.15, 42.81], [-4.71, 0.16, 41.97], [-4.71, 3.6, 41.97], [-4.71, 6.15, 40.62], [-6.43, 1.88, 40.56], [-2.99, 7.86, 39.21], [-2.99, 4.43, 39.21], [-4.71, 1.88, 38.35], [-4.71, 8.28, 37.77], [-4.71, 4.01, 37.77], [-4.71, 6.15, 37.2], [-6.42, 0.16, 36.34], [-6.43, 3.6, 36.34], [-3.02, 6.13, 34.97], [-4.7, 1.89, 34.93], [-4.7, 7.88, 33.57], [-4.7, 4.39, 33.5], [-2.99, 1.88, 32.71], [-2.98, 8.29, 32.1], [-3.0, 3.99, 31.99], [-6.45, 6.16, 31.65], [-4.72, 0.19, 30.78], [-4.78, 3.39, 30.56]], "largest_force_eV_per_A": 0.057}, "run_times": ["structure search with the learned potential PET-MAD and D3 (220 atoms): 522 s on 16 vCPUs (AMD EPYC).", "r²SCAN+rVV10 potentials and edges of a bulk crystal in our DFT code (26 atoms): 10 s on 16 vCPUs (AMD EPYC).", "HSE06 band edges of a bulk crystal in our DFT code (26 atoms): 10 s on 60 vCPUs (AMD EPYC).", "r²SCAN+rVV10 relaxation of a slab in our DFT code, 7 runs (90 to 220 atoms): 63 to 1,813 s each on 16 vCPUs (AMD EPYC, Intel Xeon).", "r²SCAN+rVV10 single point of a slab in our DFT code, 3 runs (220 atoms): 471 to 901 s each on 60 vCPUs (AMD EPYC, Intel Xeon).", "r²SCAN+rVV10 single point of a slab in our DFT code, 4 runs (90 to 130 atoms): 130 to 318 s each on 16 vCPUs (Intel Xeon)."]}